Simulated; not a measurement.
{"material": "P-3m1 CaMg₂Sb₂(0001) on P-3m1 CaMg₂N₂(0001)", "family": "junctions of semiconductors and insulators", "design": {"substrate": "CaMg2N2", "film": "CaMg2Sb2", "fit": 1}, "method": "One abrupt interface between two stoichiometric slabs in vacuum, at 0 K, with the film strained to the substrate. Indices are on the axes of each space group's standard setting. Each crystal was relaxed beforehand in r²SCAN+rVV10 in VASP. The learned potential PET-MAD ranked its faces and endings, and with D3 chose the arrangement, and but for magnetic metals and some other magnets set the film's thinning and inner displacements and each slab's far face, which DFT holds as they are. r²SCAN+rVV10 in our DFT code (PAW, 480 eV, dipole correction) relaxed up to 6 Å on each side of the interface, and the same atoms of each slab alone, for up to three pairs of endings. The values are those of the pair with the highest work of separation less the cost of its two cuts, which is the potential's less what the bare slabs gain in DFT. Band edges are those of the unstrained bulk crystals in HSE06, plus any spin–orbit shift from r²SCAN in VASP, lined up by the atoms' potentials in each slab's middle, and followed to the interface along any field there.", "check_against_measurements": {"summary": "The valence offsets were compared with published measurements on 103 pairs, whatever face was measured, and the conduction offsets on 40, many of them derived from measured gaps. They were 0.91 and 0.93 eV off (root mean square). Half of the valence offsets were within 0.38 eV, but 19 missed by over 1 eV, and the worst by 3.9 eV. Sorted afterwards, those with a face that is said to be made neutral by a partly filled plane, or with a warning of a field, did no better than predicting no change, and those with a gap of over 6 eV were about 1.2 eV off. The work and the dipole are unchecked. About a fifth of the library was added after this comparison: most of its magnets, ordered alloys and semimetals, every crystal of over 24 atoms, and those with Pr, Nd or a noble gas.", "properties": {"valence offset": {"bar": "missed, with a mean error in a change of 0.92 eV, against a bar of 0.35 and 1.76 for predicting no change", "least_change_taken_as_resolved": "0.95 eV"}, "conduction offset": {"bar": "missed, with a mean error in a change of 0.70 eV, against a bar of 0.35 and 1.42 for predicting no change", "least_change_taken_as_resolved": "0.95 eV"}}}, "warnings": ["Nothing tests how far the two crystals would react in time, or whether this interface could be grown. Other faces, endings or oxygen contents can give very different values."], "substrate": {"formula": "CaMg2N2", "space_group": "P-3m1", "lattice_lengths_A": [3.523, 3.523, 6.041], "face": "(0001)", "cells_in_the_ending": 1, "outer_planes_before_relaxing": "Mg, N at 0.6 Å, Ca at 2.2 Å", "on_the_relaxed_bare_face": "each element's outermost atom lies at a depth of 0.0 Å for Mg, 0.6 Å for N and 2.2 Å for Ca", "hse06_gap_eV": 3.31, "r2scan_rvv10_gap_without_spin_orbit_coupling_eV": 2.78, "spin_orbit_coupling_included": false, "bare_ionisation_energy_eV": 3.78, "bare_electron_affinity_eV": 0.47}, "film": {"formula": "CaMg2Sb2", "space_group": "P-3m1", "lattice_lengths_A": [4.652, 4.652, 7.538], "face": "(0001)", "cells_in_the_ending": 1, "outer_planes_before_relaxing": "Mg, Sb at 0.9 Å, Ca at 2.8 Å", "on_the_relaxed_bare_face": "each element's outermost atom lies at a depth of 0.0 Å for Mg, 0.6 Å for Sb and 2.5 Å for Ca", "note": "The lattice lengths are the unstrained crystal's, and the bare levels the strained film's.", "hse06_gap_eV": 1.17, "r2scan_rvv10_gap_without_spin_orbit_coupling_eV": 1.15, "spin_orbit_coupling_included": true, "bare_ionisation_energy_eV": 3.89, "bare_electron_affinity_eV": 2.72}, "fit": "4 cells of CaMg₂Sb₂(0001) on 7 of CaMg₂N₂(0001), with [1-210] along [5-4-10], in 75.2 Å² and 165 atoms; the film is strained by +0.2% and +0.2% in the plane and −0.1% along its normal", "values": {"valence_offset_eV": 0.94, "conduction_offset_eV": -1.19, "work_of_separation_J_per_m2": 0.91, "shortest_distance_across_A": 2.13, "interface_dipole_eV": 1.06, "alignment": "straddling (type I), with the lower conduction edge in CaMg₂Sb₂ and the higher valence edge in CaMg₂Sb₂"}, "standard_errors": {}, "definitions": {"valence_offset_eV": "The film's valence edge less the substrate's.", "conduction_offset_eV": "The film's conduction edge less the substrate's.", "work_of_separation_J_per_m2": "The energy to part the interface into two relaxed slabs, with the film still strained.", "shortest_distance_across_A": "The shortest distance between an atom of the substrate and one of the film.", "interface_dipole_eV": "How far joining raises the film's levels against the substrate's, from where a common vacuum level puts them."}, "search": ["the learned potential PET-MAD, with D3's dispersion, relaxed 32 placings, and has a work of separation of 1.09 J/m² for this one", "CaMg₂N₂ ends, before relaxing and in one cell of its face, in Mg, N at 0.6 Å, Ca at 2.2 Å", "CaMg₂Sb₂ ends, before relaxing and in one cell of its face, in Mg, Sb at 0.9 Å, Ca at 2.8 Å"], "other_endings": [], "bonding": "shortest distance across 2.13 Å (Mg–N, the film's atom first); contacts within 1.17 times their covalent radii and 0.7 Å of both atoms' shortest: Mg–N 4.0 per nm² at 2.13 Å, Mg–Mg 4.0 per nm² at 2.72–2.73 Å, Sb–Mg 5.3 per nm² at 3.09–3.12 Å", "structure": {"cell_A": [[-1.762, 9.153, 0.0], [-7.046, -6.102, 0.0], [0.0, 0.0, 53.76]], "symbols": "Mg N Ca N Mg Mg N Ca N Mg Mg N Ca N Mg Mg N Ca N Mg Mg N Ca N Mg Mg N Ca N Mg Mg N Ca N Mg Mg N Ca N Mg Mg N Ca N Mg Mg N Ca N Mg Mg N Ca N Mg Mg N Ca N Mg Mg N Ca N Mg Mg N Ca N Mg Mg N Ca N Mg Mg N Ca N Mg Mg N Ca N Mg Mg N Ca N Mg Mg N Ca N Mg Mg N Ca N Mg Mg N Ca N Mg Mg Sb Ca Sb Mg Mg Sb Ca Sb Mg Mg Sb Ca Sb Mg Mg Sb Ca Sb Mg Mg Sb Ca Sb Mg Mg Sb Ca Sb Mg Mg Sb Ca Sb Mg Mg Sb Ca Sb Mg Mg Sb Ca Sb Mg Mg Sb Ca Sb Mg Mg Sb Ca Sb Mg Mg Sb Ca Sb Mg", "substrate_atoms": 105, "positions_from_the_learned_potential_A": [[-3.52, -2.03, 7.44], [-5.28, -1.02, 8.03], [-5.28, -3.05, 9.63], [-3.52, -2.03, 11.25], [-5.28, -1.02, 11.8], [-3.52, -2.03, 13.49], [-5.28, -1.02, 14.05], [-5.28, -3.05, 15.66], [-3.52, -2.03, 17.28], [-5.28, -1.02, 17.84], [-3.51, -2.03, 19.52], [-5.27, -1.02, 20.08], [-5.29, -3.04, 21.67], [-3.63, -2.0, 23.76], [-5.51, -0.83, 23.92], [-5.28, 1.02, 7.44], [-7.05, 2.04, 8.03], [-7.04, 0.0, 9.63], [-5.28, 1.02, 11.25], [-7.05, 2.03, 11.8], [-5.28, 1.02, 13.49], [-7.05, 2.03, 14.05], [-7.05, -0.0, 15.66], [-5.28, 1.02, 17.28], [-7.05, 2.03, 17.84], [-5.29, 1.02, 19.53], [-7.08, 2.03, 20.05], [-7.06, -0.01, 21.67], [-5.27, 1.06, 23.06], [-6.93, 2.06, 23.92], [-1.76, 1.02, 7.44], [-3.52, 2.04, 8.03], [-3.52, 0.0, 9.63], [-1.76, 1.02, 11.25], [-3.52, 2.03, 11.8], [-1.76, 1.02, 13.49], [-3.52, 2.03, 14.05], [-3.52, -0.0, 15.66], [-1.76, 1.02, 17.28], [-3.52, 2.03, 17.84], [-1.76, 1.0, 19.52], [-3.51, 2.01, 20.05], [-3.59, 0.02, 21.72], [-1.68, 1.1, 23.75], [-3.6, 2.12, 23.93], [-3.52, 4.07, 7.44], [-5.28, 5.09, 8.03], [-5.28, 3.06, 9.63], [-3.52, 4.07, 11.25], [-5.28, 5.09, 11.8], [-3.52, 4.07, 13.49], [-5.28, 5.09, 14.05], [-5.28, 3.05, 15.66], [-3.52, 4.07, 17.28], [-5.28, 5.09, 17.84], [-3.52, 4.06, 19.53], [-5.27, 5.11, 20.05], [-5.28, 3.05, 21.64], [-3.57, 4.06, 23.06], [-5.32, 4.97, 23.92], [-7.05, 4.07, 7.44], [-7.05, -4.07, 8.03], [-8.8, 3.06, 9.63], [-7.05, 4.07, 11.25], [-7.05, -4.07, 11.8], [-7.05, 4.07, 13.49], [-7.05, -4.07, 14.05], [0.0, 0.0, 15.66], [-7.05, 4.07, 17.28], [-7.05, -4.07, 17.84], [-7.04, 4.07, 19.53], [-7.06, -4.08, 20.08], [-7.0, -6.06, 21.72], [-7.01, 4.03, 23.06], [-6.77, -3.96, 23.92], [-7.05, -2.03, 7.44], [-1.76, 5.09, 8.03], [-1.75, 3.06, 9.63], [-7.05, -2.03, 11.25], [-1.76, 5.09, 11.8], [-7.05, -2.03, 13.49], [-1.76, 5.09, 14.05], [-1.76, 3.05, 15.66], [-7.05, -2.03, 17.28], [-1.76, 5.09, 17.84], [-7.05, -2.03, 19.53], [-1.77, 5.1, 20.08], [-1.74, 3.04, 21.68], [-7.05, -2.03, 23.09], [-1.8, 4.79, 23.93], [-1.76, 7.12, 7.44], [-1.76, -1.02, 8.03], [-3.52, 6.11, 9.63], [-1.76, 7.12, 11.25], [-1.76, -1.02, 11.8], [-1.76, 7.12, 13.49], [-1.76, -1.02, 14.05], [-3.52, 6.1, 15.66], [-1.76, 7.12, 17.28], [-1.76, -1.02, 17.84], [-1.77, 7.13, 19.52], [-1.76, -1.02, 20.16], [-3.5, 6.04, 21.72], [-1.73, 7.01, 23.76], [-1.76, -1.02, 24.14], [-2.65, 3.56, 46.32], [-5.29, 3.06, 45.74], [-3.52, 1.03, 43.78], [-2.64, 3.57, 41.96], [-5.29, 3.06, 41.03], [-2.64, 3.57, 39.06], [-5.29, 3.06, 38.13], [-3.52, 1.02, 36.28], [-2.64, 3.57, 34.43], [-5.29, 3.06, 33.5], [-2.64, 3.57, 31.52], [-5.29, 3.05, 30.55], [-3.51, 0.99, 28.83], [-2.61, 3.8, 26.74], [-5.29, 3.06, 26.73], [-5.29, -4.06, 46.32], [-0.88, 1.53, 45.74], [-7.93, 2.55, 43.78], [-5.29, -4.06, 41.96], [-0.88, 1.53, 41.03], [-5.29, -4.06, 39.06], [-0.88, 1.53, 38.13], [-7.93, 2.55, 36.28], [-5.29, -4.06, 34.43], [-0.88, 1.53, 33.5], [-5.29, -4.06, 31.52], [-0.88, 1.55, 30.62], [-7.96, 2.55, 28.83], [-5.51, -4.16, 26.73], [-1.49, 1.36, 25.85], [-1.77, -1.01, 46.32], [-4.41, -1.52, 45.74], [-4.4, 5.6, 43.78], [-1.76, -1.01, 41.96], [-4.41, -1.52, 41.03], [-1.76, -1.01, 39.06], [-4.41, -1.52, 38.13], [-4.41, 5.6, 36.28], [-1.76, -1.01, 34.43], [-4.41, -1.52, 33.5], [-1.76, -1.01, 31.52], [-4.42, -1.53, 30.61], [-4.38, 5.62, 28.83], [-1.76, -1.02, 27.22], [-3.96, -1.97, 25.85], [-6.17, 0.51, 46.32], [-1.76, 6.11, 45.74], [-7.05, -2.03, 43.78], [-6.17, 0.51, 41.96], [-1.76, 6.11, 41.03], [-6.17, 0.51, 39.06], [-1.76, 6.11, 38.13], [-7.05, -2.03, 36.28], [-6.17, 0.51, 34.43], [-1.76, 6.11, 33.5], [-6.17, 0.51, 31.52], [-1.75, 6.09, 30.62], [-7.04, -2.03, 28.66], [-5.96, 0.36, 26.73], [-1.6, 6.72, 25.85]], "relaxed_positions_A": [[-3.52, -2.03, 7.44], [-5.28, -1.02, 8.03], [-5.28, -3.05, 9.63], [-3.52, -2.03, 11.25], [-5.28, -1.02, 11.8], [-3.52, -2.03, 13.49], [-5.28, -1.02, 14.05], [-5.28, -3.05, 15.66], [-3.52, -2.03, 17.28], [-5.28, -1.02, 17.84], [-3.51, -2.03, 19.53], [-5.27, -1.02, 20.09], [-5.29, -3.04, 21.68], [-3.64, -2.0, 23.76], [-5.51, -0.84, 23.93], [-5.28, 1.02, 7.44], [-7.05, 2.04, 8.03], [-7.04, 0.0, 9.63], [-5.28, 1.02, 11.25], [-7.05, 2.03, 11.8], [-5.28, 1.02, 13.49], [-7.05, 2.03, 14.05], [-7.05, 0.0, 15.66], [-5.28, 1.02, 17.28], [-7.05, 2.03, 17.84], [-5.29, 1.02, 19.53], [-7.07, 2.03, 20.07], [-7.05, -0.01, 21.68], [-5.28, 1.06, 23.07], [-6.94, 2.06, 23.92], [-1.76, 1.02, 7.44], [-3.52, 2.04, 8.03], [-3.52, 0.0, 9.63], [-1.76, 1.02, 11.25], [-3.52, 2.03, 11.8], [-1.76, 1.02, 13.49], [-3.52, 2.03, 14.05], [-3.52, 0.0, 15.66], [-1.76, 1.02, 17.28], [-3.52, 2.03, 17.84], [-1.76, 1.01, 19.53], [-3.51, 2.01, 20.07], [-3.58, 0.02, 21.72], [-1.68, 1.1, 23.76], [-3.61, 2.11, 23.92], [-3.52, 4.07, 7.44], [-5.28, 5.09, 8.03], [-5.28, 3.06, 9.63], [-3.52, 4.07, 11.25], [-5.28, 5.09, 11.8], [-3.52, 4.07, 13.49], [-5.28, 5.09, 14.05], [-5.28, 3.05, 15.66], [-3.52, 4.07, 17.28], [-5.28, 5.09, 17.84], [-3.52, 4.07, 19.53], [-5.27, 5.11, 20.07], [-5.28, 3.05, 21.64], [-3.57, 4.05, 23.07], [-5.31, 4.98, 23.92], [-7.05, 4.07, 7.44], [-7.05, -4.07, 8.03], [-8.8, 3.06, 9.63], [-7.05, 4.07, 11.25], [-7.05, -4.07, 11.8], [-7.05, 4.07, 13.49], [-7.05, -4.07, 14.05], [0.0, 0.0, 15.66], [-7.05, 4.07, 17.28], [-7.05, -4.07, 17.84], [-7.05, 4.07, 19.53], [-7.05, -4.08, 20.1], [-7.0, -6.06, 21.73], [-7.01, 4.04, 23.07], [-6.77, -3.96, 23.93], [-7.05, -2.03, 7.44], [-1.76, 5.09, 8.03], [-1.75, 3.06, 9.63], [-7.05, -2.03, 11.25], [-1.76, 5.09, 11.8], [-7.05, -2.03, 13.49], [-1.76, 5.09, 14.05], [-1.76, 3.05, 15.66], [-7.05, -2.03, 17.28], [-1.76, 5.09, 17.84], [-7.05, -2.03, 19.54], [-1.77, 5.1, 20.1], [-1.75, 3.05, 21.68], [-7.05, -2.03, 23.11], [-1.8, 4.8, 23.93], [-1.76, 7.12, 7.44], [-1.76, -1.02, 8.03], [-3.52, 6.11, 9.63], [-1.76, 7.12, 11.25], [-1.76, -1.02, 11.8], [-1.76, 7.12, 13.49], [-1.76, -1.02, 14.05], [-3.52, 6.1, 15.66], [-1.76, 7.12, 17.28], [-1.76, -1.02, 17.84], [-1.77, 7.13, 19.53], [-1.76, -1.02, 20.17], [-3.5, 6.04, 21.73], [-1.73, 7.01, 23.76], [-1.76, -1.02, 24.14], [-2.65, 3.56, 46.39], [-5.28, 3.05, 45.8], [-3.52, 1.02, 43.84], [-2.64, 3.56, 42.02], [-5.28, 3.05, 41.09], [-2.64, 3.56, 39.12], [-5.28, 3.05, 38.19], [-3.52, 1.02, 36.34], [-2.64, 3.56, 34.49], [-5.28, 3.05, 33.56], [-2.64, 3.56, 31.58], [-5.28, 3.05, 30.61], [-3.5, 0.99, 28.87], [-2.61, 3.82, 26.78], [-5.28, 3.05, 26.74], [-5.29, -4.07, 46.39], [-0.88, 1.53, 45.8], [-7.92, 2.55, 43.84], [-5.28, -4.07, 42.02], [-0.88, 1.53, 41.09], [-5.28, -4.07, 39.12], [-0.88, 1.53, 38.19], [-7.93, 2.55, 36.34], [-5.28, -4.07, 34.49], [-0.88, 1.53, 33.56], [-5.28, -4.07, 31.58], [-0.88, 1.54, 30.67], [-7.96, 2.54, 28.87], [-5.51, -4.17, 26.78], [-1.48, 1.37, 25.87], [-1.76, -1.02, 46.39], [-4.4, -1.52, 45.8], [-4.4, 5.6, 43.84], [-1.76, -1.01, 42.02], [-4.4, -1.52, 41.09], [-1.76, -1.01, 39.12], [-4.4, -1.52, 38.19], [-4.4, 5.6, 36.34], [-1.76, -1.01, 34.49], [-4.4, -1.52, 33.56], [-1.76, -1.01, 31.58], [-4.42, -1.53, 30.67], [-4.39, 5.63, 28.87], [-1.76, -1.01, 27.24], [-3.96, -1.97, 25.87], [-6.17, 0.51, 46.39], [-1.76, 6.1, 45.8], [-7.04, -2.03, 43.84], [-6.16, 0.51, 42.02], [-1.76, 6.1, 41.09], [-6.16, 0.51, 39.12], [-1.76, 6.1, 38.19], [-7.05, -2.03, 36.34], [-6.16, 0.51, 34.49], [-1.76, 6.1, 33.56], [-6.16, 0.51, 31.58], [-1.75, 6.09, 30.67], [-7.05, -2.04, 28.7], [-5.97, 0.36, 26.77], [-1.6, 6.7, 25.86]], "largest_force_eV_per_A": 0.046}, "run_times": ["structure search with the learned potential PET-MAD and D3 (165 atoms): 189 s on 16 vCPUs (AMD EPYC).", "r²SCAN+rVV10 potentials and edges of a bulk crystal in our DFT code, 2 runs (5 atoms): 5 to 6 s each on 16 vCPUs (AMD EPYC, Intel Xeon).", "HSE06 band edges of a bulk crystal in our DFT code, 2 runs (5 atoms): 5 to 7 s each on 16 vCPUs (AMD EPYC).", "r²SCAN+rVV10 relaxation of a slab in our DFT code, 3 runs (60 to 165 atoms): 56 to 498 s each on 16 vCPUs (Intel Xeon).", "r²SCAN+rVV10 single point of a slab in our DFT code, 3 runs (60 to 165 atoms): 115 to 703 s each on 16 vCPUs (Intel Xeon)."]}